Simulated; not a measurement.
{"formula": "Sc4AgAl3", "space_group": "I4/mmm", "property": "plasma frequency and Fermi velocity", "method": {"name": "r²SCAN", "program": "The DFT code and BoltzTraP2 26.3.1", "known_error": "In our tests on 28 metals, its plasma frequencies missed the measured ones by 13% in the median and were mostly too high, most of all in the magnets Fe and FeSn, at 1.7 and 2.6 times the measured."}, "notes": ["BoltzTraP2 interpolated the bands from 338 irreducible k-points. The sums over the Fermi surface are at 300 K, without spin–orbit coupling. The plasma frequency is Drude's, unscreened. All electrons are taken to have one mean free path λ, which isn't calculated. Correlations that make electrons heavier are left out."], "structure": {"cell": {"a": 4.788, "c": 13.689}, "sites": [["Sc", "8g", 0, 0.5, 0.125], ["Ag", "2a", 0, 0, 0], ["Al", "2b", 0, 0, 0.5], ["Al", "4e", 0, 0, 0.2493]], "relaxed_in": "r²SCAN", "starting_structure": "a guess, made by putting other elements into another crystal's structure, and relaxing or resizing it with learned potentials"}, "values": {"plasma_frequency_eV": 3.31, "rms_fermi_velocity_1e5_m_per_s": 3.71, "resistivity_times_mean_free_path_1e-16_ohm_m2": 18.2, "lowest_plasma_frequency_eV": 3.24, "highest_plasma_frequency_eV": 3.34, "resistivity_times_mean_free_path_along_best_axis_1e-16_ohm_m2": 17.8, "resistivity_times_mean_free_path_along_worst_axis_1e-16_ohm_m2": 18.9}, "ground_state": {"method": "r²SCAN", "program": "dft", "energy_above_hull_meV_per_atom": 9, "magnetic_order": "none"}, "notes_on_the_results": {"notes": ["The plasma frequency is 3.34 eV in the ab plane and 3.24 along c, with a root mean square of 3.31. On their own k-mesh, these sums have 0.60 states per eV and atom at the Fermi level.", "The resistivity times λ is 17.8 × 10⁻¹⁶ Ω m² in the ab plane and 18.9 along c, with a harmonic mean of 18.2."]}, "run_times": {"this_property": ["r²SCAN single point with band energies, 2 runs (8 atoms, 256 k-points): 10 s (bands at 60 k-points) and 15 s (bands at 153 k-points) on 4 vCPUs (AMD EPYC).", "r²SCAN single point with band energies, 3 runs (8 atoms, 256 k-points): from 8 s (bands at 338 k-points) to 11 s (bands at 320 k-points) on 16 vCPUs (AMD EPYC), summing to 30 s.", "BoltzTraP2, band interpolation and Boltzmann transport, 3 runs (8 atoms, 5 bands): from 2 s (60 irreducible k-points) to 4 s (338 irreducible k-points) on 4 vCPUs (AMD EPYC), summing to 9 s.", "Together these used 10 vCPU-minutes."]}}